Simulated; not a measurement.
{"formula": "Rb4RhTeCl12", "space_group": "P4/mmm", "property": "magnetic ordering temperature, exchange couplings and magnons", "method": {"name": "r²SCAN linear response, with a classical Monte Carlo", "program": "The DFT code and UppASD 6.0.2"}, "notes": ["These values belong to the calculated collinear order, which may well not be the real one, and another order would have others.", "The spins are turned slightly, with all the electrons free to relax, and the energy is mapped on E = −Σ J e·e over pairs of unit vectors, so a positive J favours parallel spins.", "The Curie–Weiss temperature is much rougher than an ordering temperature, and can have the wrong sign where couplings compete.", "A coupling's neighbours are the number of such pairs that an atom of its first site has, on average.", "The values leave out spin–orbit coupling.", "The remaining notes are on the crystal's structure and ground state.", "Without a U, r²SCAN+rVV10 can turn an insulating oxide or halide with moments into a metal.", "The magnetic orders were compared without spin–orbit coupling, which is strong on Rh, and can change which is lowest.", "r²SCAN+rVV10 can give a metal moments that are too large, or that the real one lacks, and can choose the wrong order."], "caution": "Some of these results are doubtful; see the notes after them.", "values": {"curie_temperature_K": 24, "mean_field_temperature_K": 44, "curie_weiss_temperature_K": 44, "model_keeps_the_order": true, "magnon_bandwidth_meV": 66, "spin_wave_stiffness_meV_Å2": 152, "exchange_stiffness_pJ_per_m": 0.1, "mean_spins_with_what_they_induce_μB": {"Rh": 0.77}, "chief_couplings": [{"pair": "Rh–Rh", "distance_Å": 6.95, "neighbours": 4, "J_meV": 3.13}, {"pair": "Rh–Rh", "distance_Å": 9.84, "neighbours": 4, "J_meV": -0.34}, {"pair": "Rh–Rh", "distance_Å": 12.3, "neighbours": 8, "J_meV": 0.02}]}, "structure": {"cell": {"a": 6.955, "c": 10.147}, "sites": [["Rb", "4i", 0, 0.5, 0.239], ["Rh", "1a", 0, 0, 0], ["Te", "1d", 0.5, 0.5, 0.5], ["Cl", "2g", 0, 0, 0.2316], ["Cl", "2h", 0.5, 0.5, 0.2508], ["Cl", "4j", 0.2366, 0.2366, 0], ["Cl", "4k", 0.2452, 0.2452, 0.5]], "relaxed_in": "r²SCAN+rVV10", "starting_structure": "a guess, made by putting other elements into another crystal's structure, and relaxing or resizing it with learned potentials"}, "ground_state": {"method": "r²SCAN+rVV10", "program": "dft", "energy_above_hull_meV_per_atom": 0, "magnetic_order": "ferromagnetic", "kind_of_order_is_decided_in_this_method": false}, "notes_on_the_results": {"notes": ["An oxide or a halide without a gap is often a false metal, whose couplings can be far from the real crystal's.", "In this calculation it is a metal.", "All of one atom's couplings add up to: Rh +11.5 meV. The model fades them out between 12 and 24 Å, and each sum is of the faded ones, though the chief couplings are given whole.", "In the model this order is stable against every small turn, so no spiral, canting or other order lies lower.", "Moments this small change their size as they turn, which the model leaves out, so the temperatures may be wrong by a factor of two or more.", "The magnons are from linear spin-wave theory without anisotropy. Their stiffness is the geometric mean of three principal values that run from 35 to 320 meV Å². The higher magnons would be broadened by the electrons' spin flips. The model holds these small moments at a fixed size, so its magnons may be far off.", "The response is on a k-mesh of 245 points, with a smearing of 0.1 eV.", "A metal's distant couplings converge slowly. In our test on 142 metals of up to 16 atoms, by the force theorem, a k-mesh 1.5 times as fine, with the couplings faded out by 36 Å, changed the mean-field temperature by a median 1%. It changed those stiffnesses and magnon speeds that we would give as values by a median 3%, and one in ten by over 14%, and it reversed the order's stability against small turns in 9 of the metals.", "The remaining notes are on the crystal's structure and ground state.", "The magnetic order is undecided, since the lowest states are too close to rank with confidence.", "The ground state's Fermi level lies about 0.3 eV below a gap of about 1.5 eV, with 1 hole between them for every 18 atoms."]}, "run_times": {"this_property": ["r²SCAN single point (18 atoms, 36 k-points, spin-polarised, light settings): 29 s on 4 vCPUs (Intel Xeon).", "r²SCAN single point with exchange couplings (18 atoms, 245 k-points, spin-polarised): 3.8 min on 16 vCPUs (Intel Xeon).", "UppASD, classical Heisenberg Monte Carlo temperature scan with the model's ground state and spin waves (1 spin and 56 couplings per cell, supercells of some thousands of spins): 1.7 min on 2 vCPUs (AMD EPYC).", "Together these used 65 vCPU-minutes."]}}